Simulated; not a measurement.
{"material": "Imma MgB₇(011) on F-43m TaRuSb(110)", "family": "junctions of semiconductors and insulators", "design": {"substrate": "TaRuSb", "film": "MgB7", "fit": 1}, "method": "One abrupt interface between two stoichiometric slabs in vacuum, at 0 K, with the film strained to the substrate. Indices are on the axes of each space group's standard setting. Each crystal was relaxed beforehand in r²SCAN+rVV10 in VASP. The learned potential PET-MAD ranked its faces and endings, and with D3 chose the arrangement, and but for magnetic metals and some other magnets set the film's thinning and inner displacements and each slab's far face, which DFT holds as they are. r²SCAN+rVV10 in our DFT code (PAW, 480 eV, dipole correction) relaxed up to 6 Å on each side of the interface, and the same atoms of each slab alone, for up to three pairs of endings. The values are those of the pair with the highest work of separation less the cost of its two cuts, which is the potential's less what the bare slabs gain in DFT. Band edges are those of the unstrained bulk crystals in HSE06, plus any spin–orbit shift from r²SCAN in VASP, lined up by the atoms' potentials in each slab's middle, and followed to the interface along any field there.", "check_against_measurements": {"summary": "The valence offsets were compared with published measurements on 103 pairs, whatever face was measured, and the conduction offsets on 40, many of them derived from measured gaps. They were 0.91 and 0.93 eV off (root mean square). Half of the valence offsets were within 0.38 eV, but 19 missed by over 1 eV, and the worst by 3.9 eV. Sorted afterwards, those with a face that is said to be made neutral by a partly filled plane, or with a warning of a field, did no better than predicting no change, and those with a gap of over 6 eV were about 1.2 eV off. The work and the dipole are unchecked. About a fifth of the library was added after this comparison: most of its magnets, ordered alloys and semimetals, every crystal of over 24 atoms, and those with Pr, Nd or a noble gas.", "properties": {"valence offset": {"bar": "missed, with a mean error in a change of 0.92 eV, against a bar of 0.35 and 1.76 for predicting no change", "least_change_taken_as_resolved": "0.95 eV"}, "conduction offset": {"bar": "missed, with a mean error in a change of 0.70 eV, against a bar of 0.35 and 1.42 for predicting no change", "least_change_taken_as_resolved": "0.95 eV"}}}, "known_limit": "Our DFT code often warns that a k-mesh, which is shifted off Γ, lacks the crystal's symmetry. For 107 bulk crystals with that warning, the HSE06 gaps were within 0.1 eV of VASP's. Its effect on the slabs is untested.", "warnings": ["Only those faces of MgB₇ that have small cells were tried, so it may have one of lower energy.", "Nothing tests how far the two crystals would react in time, or whether this interface could be grown. Other faces, endings or oxygen contents can give very different values."], "caution": "Some of these results are doubtful; see the notes after them.", "substrate": {"formula": "TaRuSb", "space_group": "F-43m", "lattice_lengths_A": [6.141, 6.141, 6.141], "face": "(110)", "cells_in_the_ending": 1, "outer_planes_before_relaxing": "TaRuSb, TaRuSb at 2.2 Å", "on_the_relaxed_bare_face": "each element's outermost atom lies at a depth of 0.0 Å for Sb, 0.4 Å for Ru and 0.4 Å for Ta", "hse06_gap_eV": 1.25, "r2scan_rvv10_gap_without_spin_orbit_coupling_eV": 0.86, "spin_orbit_coupling_included": true, "bare_ionisation_energy_eV": 4.77, "bare_electron_affinity_eV": 3.52}, "film": {"formula": "MgB7", "space_group": "Imma", "lattice_lengths_A": [5.954, 10.416, 8.092], "face": "(011)", "cells_in_the_ending": 1, "outer_planes_before_relaxing": "MgB₅, B₄ at 1.1 Å, B at 1.3 Å, B at 2.0 Å", "on_the_relaxed_bare_face": "each element's outermost atom lies at a depth of 0.0 Å for B and 0.0 Å for Mg", "note": "The lattice lengths are the unstrained crystal's, and the bare levels the strained film's.", "hse06_gap_eV": 2.15, "r2scan_rvv10_gap_without_spin_orbit_coupling_eV": 1.67, "spin_orbit_coupling_included": false, "bare_ionisation_energy_eV": 5.88, "bare_electron_affinity_eV": 3.72}, "fit": "2 cells of MgB₇(011) on 3 of TaRuSb(110), with [100] along [001], in 80.0 Å² and 291 atoms; the film is strained by +3.1% and −1.2% in the plane and −0.2% along its normal", "values": {"valence_offset_eV": -0.19, "conduction_offset_eV": 0.71, "work_of_separation_J_per_m2": 3.05, "shortest_distance_across_A": 2.16, "interface_dipole_eV": 0.92, "alignment": "straddling (type I), with the lower conduction edge in TaRuSb and the higher valence edge in TaRuSb"}, "standard_errors": {}, "definitions": {"valence_offset_eV": "The film's valence edge less the substrate's.", "conduction_offset_eV": "The film's conduction edge less the substrate's.", "work_of_separation_J_per_m2": "The energy to part the interface into two relaxed slabs, with the film still strained.", "shortest_distance_across_A": "The shortest distance between an atom of the substrate and one of the film.", "interface_dipole_eV": "How far joining raises the film's levels against the substrate's, from where a common vacuum level puts them."}, "search": ["the learned potential PET-MAD, with D3's dispersion, relaxed 32 placings, and has a work of separation of 3.17 J/m² for this one", "TaRuSb ends, before relaxing and in one cell of its face, in TaRuSb, TaRuSb at 2.2 Å", "MgB₇ ends, before relaxing and in one cell of its face, in MgB₅, B₄ at 1.1 Å, B at 1.3 Å, B at 2.0 Å"], "other_endings": [], "bonding": "shortest distance across 2.16 Å (B–Ru, the film's atom first); contacts within 1.17 times their covalent radii and 0.7 Å of both atoms' shortest: B–Ru 8.8 per nm² at 2.16–2.63 Å, B–Ta 6.3 per nm² at 2.16–2.48 Å, B–Sb 6.3 per nm² at 2.32–2.57 Å, Mg–Ru 1.3 per nm² at 2.62 Å, Mg–Ta 1.3 per nm² at 3.01 Å, Mg–Sb 1.3 per nm² at 3.05 Å", "structure": {"cell_A": [[0.0, 6.141, 0.0], [-13.026, 0.0, 0.0], [0.0, 0.0, 56.0]], "symbols": "Ta Ru Sb Ta Ru Sb Ta Ru Sb Ta Ru Sb Ta Ru Sb Ta Ru Sb Ta Ru Sb Ta Ru Sb Ta Ru Sb Ta Ru Sb Ta Ru Sb Ta Ru Sb Ta Ru Sb Ta Ru Sb Ta Ru Sb Ta Ru Sb Ta Ru Sb Ta Ru Sb Ta Ru Sb Ta Ru Sb Ta Ru Sb Ta Ru Sb Ta Ru Sb Ta Ru Sb Ta Ru Sb Ta Ru Sb Ta Ru Sb Ta Ru Sb Ta Ru Sb Ta Ru Sb Ta Ru Sb Ta Ru Sb Ta Ru Sb B B Mg B B B B B B B B B B B B Mg Mg B B B B B B B B B B B B Mg B B B B Mg B B B B B B B B B B B B Mg Mg B B B B B B B B B B B B Mg B B B B Mg B B B B B B B B B B B B Mg Mg B B B B B B B B B B B B Mg B B B B Mg B B B B B B B B B B B B Mg Mg B B B B B B B B B B B B Mg B B B B Mg B B B B B B B B B B B B Mg Mg B B B B B B B B B B B B Mg B B B B Mg B B B B B B B B B B B B Mg Mg B B B B B B B B B B B B Mg B B", "substrate_atoms": 99, "positions_from_the_learned_potential_A": [[-8.68, 6.14, 7.59], [-6.51, 4.65, 7.59], [-8.68, 2.97, 7.28], [-6.51, 3.09, 9.56], [-8.68, 1.5, 9.63], [-6.51, 0.02, 9.68], [-8.68, 6.13, 11.82], [-6.51, 4.61, 11.8], [-8.68, 3.07, 11.77], [-6.51, 3.07, 13.95], [-8.68, 1.54, 13.95], [-6.51, 0.0, 13.95], [-8.68, 0.0, 16.13], [-6.51, 4.61, 16.13], [-8.68, 3.07, 16.13], [-6.51, 3.07, 18.3], [-8.68, 1.54, 18.3], [-6.51, 0.0, 18.3], [-8.68, 0.0, 20.47], [-6.51, 4.61, 20.47], [-8.68, 3.07, 20.47], [-6.51, 3.07, 22.64], [-8.68, 1.54, 22.64], [-6.51, 0.0, 22.64], [-8.7, 6.14, 24.78], [-6.54, 4.6, 24.79], [-8.71, 3.07, 24.79], [-6.54, 3.08, 26.89], [-8.71, 1.52, 26.94], [-6.56, 0.01, 26.92], [-8.73, 6.09, 29.1], [-6.5, 4.63, 29.12], [-8.61, 2.91, 29.17], [-4.34, 6.14, 7.59], [-2.17, 4.65, 7.59], [-4.34, 2.97, 7.28], [-2.17, 3.09, 9.56], [-4.34, 1.5, 9.63], [-2.17, 0.02, 9.68], [-4.34, 6.13, 11.82], [-2.17, 4.61, 11.8], [-4.34, 3.07, 11.77], [-2.17, 3.07, 13.95], [-4.34, 1.54, 13.95], [-2.17, 0.0, 13.95], [-4.34, 0.0, 16.13], [-2.17, 4.61, 16.13], [-4.34, 3.07, 16.13], [-2.17, 3.07, 18.3], [-4.34, 1.54, 18.3], [-2.17, 0.0, 18.3], [-4.34, 0.0, 20.47], [-2.17, 4.61, 20.47], [-4.34, 3.07, 20.47], [-2.17, 3.07, 22.64], [-4.34, 1.54, 22.64], [-2.17, 0.0, 22.64], [-4.33, 0.02, 24.79], [-2.15, 4.62, 24.83], [-4.34, 3.13, 24.74], [-2.18, 3.11, 26.95], [-4.34, 1.56, 26.83], [-2.12, 0.03, 27.0], [-4.41, 6.12, 28.94], [-2.36, 4.76, 29.29], [-4.4, 3.0, 29.01], [-13.02, 6.14, 7.59], [-10.85, 4.65, 7.59], [-13.02, 2.97, 7.28], [-10.85, 3.09, 9.56], [-0.0, 1.5, 9.63], [-10.85, 0.02, 9.68], [-13.02, 6.13, 11.82], [-10.86, 4.61, 11.8], [-13.03, 3.07, 11.77], [-10.86, 3.07, 13.95], [0.0, 1.54, 13.95], [-10.86, 0.0, 13.95], [-13.03, 0.0, 16.13], [-10.86, 4.61, 16.13], [-13.03, 3.07, 16.13], [-10.86, 3.07, 18.3], [-13.03, 1.54, 18.3], [-10.86, 0.0, 18.3], [-13.03, 0.0, 20.47], [-10.86, 4.61, 20.47], [-13.03, 3.07, 20.47], [-10.86, 3.07, 22.64], [-13.03, 1.54, 22.64], [-10.86, 0.0, 22.64], [-13.01, 0.0, 24.81], [-10.86, 4.61, 24.82], [-13.01, 3.06, 24.82], [-10.83, 3.06, 27.02], [-12.98, 1.53, 26.99], [-10.84, 6.1, 26.99], [-12.84, 6.05, 29.14], [-10.73, 4.51, 29.24], [-0.1, 3.15, 29.05], [-10.9, 2.41, 48.72], [-10.89, 0.67, 48.72], [-8.67, 1.56, 48.62], [-12.65, 0.12, 48.67], [-12.65, 2.97, 48.67], [-7.14, 4.61, 48.45], [-12.84, 4.61, 48.08], [-12.07, 1.54, 47.83], [-10.1, 5.54, 47.77], [-10.1, 3.68, 47.77], [-8.58, 4.61, 47.53], [-11.37, 4.61, 46.95], [-8.99, 6.1, 46.5], [-8.99, 3.13, 46.5], [-8.2, 1.54, 46.41], [-6.61, 3.07, 46.37], [-6.61, 0.02, 46.37], [-11.57, 1.54, 46.05], [-10.71, 3.12, 46.11], [-10.71, 6.11, 46.11], [-8.29, 4.61, 45.69], [-11.1, 4.61, 45.12], [-9.57, 3.68, 44.85], [-9.57, 5.55, 44.85], [-7.58, 1.54, 44.77], [-6.73, 4.61, 44.79], [-12.43, 4.62, 44.03], [-6.96, 3.04, 43.91], [-6.97, 0.04, 43.91], [-11.17, 1.52, 43.83], [-8.71, 0.59, 43.77], [-8.71, 2.5, 43.76], [-12.57, 5.56, 42.48], [-12.57, 3.66, 42.49], [-10.12, 4.6, 42.42], [-7.81, 0.04, 42.34], [-7.8, 3.04, 42.34], [-8.86, 1.54, 42.22], [-8.01, 4.62, 41.48], [-7.19, 1.54, 41.47], [-11.73, 2.48, 41.39], [-11.73, 0.59, 41.38], [-10.21, 1.53, 41.15], [-12.99, 1.54, 40.54], [-10.58, 3.04, 40.15], [-10.6, 0.04, 40.15], [-9.72, 4.61, 40.12], [-8.19, 0.01, 39.93], [-8.19, 3.08, 39.93], [-6.66, 1.54, 39.75], [-12.31, 0.04, 39.72], [-12.3, 3.04, 39.73], [-9.9, 1.55, 39.33], [-12.69, 1.55, 38.72], [-11.16, 0.6, 38.49], [-11.17, 2.49, 38.49], [-9.19, 4.62, 38.4], [-8.37, 1.53, 38.39], [-7.52, 4.62, 37.65], [-8.57, 6.11, 37.53], [-8.58, 3.11, 37.53], [-12.78, 4.59, 37.45], [-10.32, 3.66, 37.39], [-10.32, 5.57, 37.38], [-7.67, 5.56, 36.1], [-7.67, 3.66, 36.11], [-11.73, 1.52, 36.04], [-9.42, 3.11, 35.96], [-9.41, 6.11, 35.96], [-10.47, 4.61, 35.84], [-9.64, 1.54, 35.06], [-8.83, 4.61, 35.1], [-6.82, 2.48, 35.01], [-6.82, 0.6, 35.02], [-11.79, 4.61, 34.78], [-8.09, 1.54, 34.15], [-12.17, 6.12, 33.77], [-12.18, 3.12, 33.79], [-11.3, 1.55, 33.71], [-9.77, 3.08, 33.44], [-9.77, 0.02, 33.43], [-8.2, 4.61, 33.5], [-7.37, 0.05, 33.36], [-7.39, 3.01, 33.35], [-11.53, 4.62, 32.95], [-7.77, 1.51, 32.29], [-12.8, 3.67, 32.18], [-12.81, 5.53, 32.15], [-10.81, 1.55, 31.85], [-10.1, 4.61, 31.82], [-9.13, 1.42, 31.11], [-10.35, 3.08, 31.05], [-10.32, 0.06, 30.93], [-7.59, 4.64, 31.47], [-12.08, 0.66, 31.07], [-12.1, 2.51, 31.09], [-4.38, 5.48, 48.72], [-4.38, 3.74, 48.72], [-2.16, 4.63, 48.62], [-6.14, 3.19, 48.67], [-6.13, 6.04, 48.67], [-0.63, 1.54, 48.45], [-6.32, 1.54, 48.08], [-5.55, 4.61, 47.83], [-3.59, 2.47, 47.77], [-3.59, 0.61, 47.77], [-2.06, 1.54, 47.53], [-4.86, 1.54, 46.95], [-2.48, 3.03, 46.5], [-2.48, 0.06, 46.5], [-1.69, 4.61, 46.41], [-0.1, 6.14, 46.37], [-0.1, 3.1, 46.37], [-5.06, 4.61, 46.05], [-4.2, 0.05, 46.11], [-4.2, 3.04, 46.11], [-1.78, 1.54, 45.69], [-4.59, 1.54, 45.12], [-3.06, 0.61, 44.85], [-3.06, 2.48, 44.85], [-1.06, 4.62, 44.77], [-0.22, 1.54, 44.79], [-5.92, 1.55, 44.03], [-0.45, 6.11, 43.91], [-0.46, 3.11, 43.91], [-4.66, 4.59, 43.83], [-2.2, 3.66, 43.77], [-2.2, 5.57, 43.76], [-6.06, 2.49, 42.48], [-6.06, 0.59, 42.49], [-3.6, 1.52, 42.42], [-1.3, 3.11, 42.34], [-1.29, 6.11, 42.34], [-2.34, 4.61, 42.22], [-1.5, 1.55, 41.48], [-0.68, 4.61, 41.47], [-5.22, 5.55, 41.39], [-5.22, 3.66, 41.38], [-3.69, 4.6, 41.15], [-6.48, 4.61, 40.54], [-4.07, 6.11, 40.15], [-4.08, 3.11, 40.15], [-3.21, 1.54, 40.12], [-1.68, 3.08, 39.93], [-1.67, 0.01, 39.93], [-0.14, 4.61, 39.75], [-5.8, 3.11, 39.72], [-5.79, 6.11, 39.73], [-3.39, 4.62, 39.33], [-6.17, 4.62, 38.72], [-4.65, 3.67, 38.49], [-4.65, 5.56, 38.49], [-2.68, 1.55, 38.4], [-1.85, 4.6, 38.39], [-1.01, 1.55, 37.65], [-2.06, 3.04, 37.53], [-2.07, 0.04, 37.53], [-6.27, 1.52, 37.45], [-3.81, 0.59, 37.39], [-3.81, 2.5, 37.38], [-1.16, 2.49, 36.1], [-1.16, 0.59, 36.11], [-5.21, 4.6, 36.04], [-2.91, 0.04, 35.96], [-2.9, 3.04, 35.96], [-3.95, 1.54, 35.84], [-3.12, 4.61, 35.11], [-2.3, 1.54, 35.1], [-0.28, 5.57, 35.04], [-0.28, 3.66, 35.04], [-5.29, 1.54, 34.77], [-1.56, 4.61, 34.23], [-5.67, 3.03, 33.77], [-5.66, 0.04, 33.78], [-4.81, 4.6, 33.76], [-3.26, 6.12, 33.52], [-3.25, 3.09, 33.54], [-1.73, 1.54, 33.42], [-0.88, 3.11, 33.41], [-0.88, 6.11, 33.41], [-4.97, 1.54, 32.94], [-1.28, 4.6, 32.45], [-6.21, 0.6, 32.12], [-6.23, 2.47, 32.11], [-4.31, 4.61, 32.0], [-3.44, 1.54, 31.97], [-2.62, 4.59, 31.44], [-3.63, 6.05, 31.1], [-3.59, 3.16, 31.17], [-1.33, 1.34, 31.22], [-5.48, 3.67, 31.04], [-5.43, 5.6, 31.0]], "relaxed_positions_A": [[-8.68, 6.14, 7.59], [-6.51, 4.65, 7.59], [-8.68, 2.97, 7.28], [-6.51, 3.09, 9.56], [-8.68, 1.5, 9.63], [-6.51, 0.02, 9.68], [-8.68, 6.13, 11.82], [-6.51, 4.61, 11.8], [-8.68, 3.07, 11.77], [-6.51, 3.07, 13.95], [-8.68, 1.54, 13.95], [-6.51, 0.0, 13.95], [-8.68, 0.0, 16.13], [-6.51, 4.61, 16.13], [-8.68, 3.07, 16.13], [-6.51, 3.07, 18.3], [-8.68, 1.54, 18.3], [-6.51, 0.0, 18.3], [-8.68, 0.0, 20.47], [-6.51, 4.61, 20.47], [-8.68, 3.07, 20.47], [-6.51, 3.07, 22.64], [-8.68, 1.54, 22.64], [-6.51, 0.0, 22.64], [-8.7, 6.14, 24.79], [-6.53, 4.6, 24.8], [-8.7, 3.07, 24.79], [-6.55, 3.07, 26.94], [-8.71, 1.52, 26.96], [-6.56, -0.0, 26.94], [-8.7, 6.14, 29.16], [-6.52, 4.63, 29.17], [-8.63, 2.94, 29.18], [-4.34, 6.14, 7.59], [-2.17, 4.65, 7.59], [-4.34, 2.97, 7.28], [-2.17, 3.09, 9.56], [-4.34, 1.5, 9.63], [-2.17, 0.02, 9.68], [-4.34, 6.13, 11.82], [-2.17, 4.61, 11.8], [-4.34, 3.07, 11.77], [-2.17, 3.07, 13.95], [-4.34, 1.54, 13.95], [-2.17, 0.0, 13.95], [-4.34, 0.0, 16.13], [-2.17, 4.61, 16.13], [-4.34, 3.07, 16.13], [-2.17, 3.07, 18.3], [-4.34, 1.54, 18.3], [-2.17, 0.0, 18.3], [-4.34, 0.0, 20.47], [-2.17, 4.61, 20.47], [-4.34, 3.07, 20.47], [-2.17, 3.07, 22.64], [-4.34, 1.54, 22.64], [-2.17, 0.0, 22.64], [-4.33, 0.01, 24.81], [-2.16, 4.61, 24.84], [-4.34, 3.1, 24.77], [-2.16, 3.08, 26.97], [-4.34, 1.54, 26.89], [-2.1, 0.01, 27.05], [-4.4, 6.03, 28.93], [-2.35, 4.76, 29.36], [-4.4, 3.0, 29.05], [-13.02, 6.14, 7.59], [-10.85, 4.65, 7.59], [-13.02, 2.97, 7.28], [-10.85, 3.09, 9.56], [-0.0, 1.5, 9.63], [-10.85, 0.02, 9.68], [-13.02, 6.13, 11.82], [-10.86, 4.61, 11.8], [-13.03, 3.07, 11.77], [-10.86, 3.07, 13.95], [0.0, 1.54, 13.95], [-10.86, 0.0, 13.95], [-13.03, 0.0, 16.13], [-10.86, 4.61, 16.13], [-13.03, 3.07, 16.13], [-10.86, 3.07, 18.3], [-13.03, 1.54, 18.3], [-10.86, 0.0, 18.3], [-13.03, 0.0, 20.47], [-10.86, 4.61, 20.47], [-13.03, 3.07, 20.47], [-10.86, 3.07, 22.64], [-13.03, 1.54, 22.64], [-10.86, 0.0, 22.64], [-13.02, 0.01, 24.83], [-10.86, 4.61, 24.82], [-13.02, 3.08, 24.81], [-10.84, 3.08, 27.02], [-12.98, 1.55, 26.97], [-10.84, 6.11, 26.99], [-12.82, 6.11, 29.22], [-10.71, 4.59, 29.23], [-0.06, 3.21, 29.08], [-10.88, 2.42, 48.81], [-10.88, 0.68, 48.81], [-8.66, 1.57, 48.71], [-12.64, 0.13, 48.76], [-12.63, 2.98, 48.76], [-7.12, 4.62, 48.54], [-12.82, 4.62, 48.17], [-12.05, 1.55, 47.91], [-10.08, 5.55, 47.86], [-10.09, 3.69, 47.86], [-8.56, 4.62, 47.62], [-11.35, 4.62, 47.04], [-8.97, 6.11, 46.59], [-8.98, 3.14, 46.59], [-8.18, 1.55, 46.5], [-6.59, 3.07, 46.46], [-6.59, 0.03, 46.46], [-11.56, 1.55, 46.14], [-10.69, 3.13, 46.2], [-10.69, 6.12, 46.2], [-8.27, 4.62, 45.78], [-11.08, 4.62, 45.21], [-9.55, 3.69, 44.94], [-9.55, 5.56, 44.94], [-7.56, 1.55, 44.86], [-6.71, 4.62, 44.88], [-12.41, 4.63, 44.11], [-6.94, 3.05, 44.0], [-6.96, 0.05, 44.0], [-11.16, 1.53, 43.91], [-8.7, 0.6, 43.86], [-8.7, 2.51, 43.85], [-12.56, 5.57, 42.57], [-12.56, 3.67, 42.58], [-10.1, 4.6, 42.51], [-7.8, 0.05, 42.43], [-7.78, 3.05, 42.43], [-8.84, 1.54, 42.31], [-8.0, 4.63, 41.57], [-7.17, 1.55, 41.56], [-11.71, 2.49, 41.47], [-11.71, 0.6, 41.47], [-10.19, 1.54, 41.24], [-12.97, 1.55, 40.63], [-10.56, 3.05, 40.24], [-10.58, 0.05, 40.23], [-9.71, 4.62, 40.21], [-8.18, 0.02, 40.02], [-8.17, 3.09, 40.02], [-6.64, 1.55, 39.84], [-12.3, 0.05, 39.81], [-12.28, 3.05, 39.82], [-9.89, 1.56, 39.42], [-12.67, 1.56, 38.81], [-11.15, 0.61, 38.58], [-11.15, 2.5, 38.58], [-9.18, 4.62, 38.49], [-8.35, 1.54, 38.48], [-7.51, 4.63, 37.73], [-8.55, 6.12, 37.62], [-8.57, 3.12, 37.62], [-12.77, 4.6, 37.53], [-10.31, 3.67, 37.48], [-10.31, 5.58, 37.47], [-7.65, 5.57, 36.19], [-7.65, 3.67, 36.2], [-11.71, 1.53, 36.13], [-9.41, 3.12, 36.05], [-9.39, 6.12, 36.05], [-10.45, 4.62, 35.93], [-9.61, 1.55, 35.14], [-8.81, 4.62, 35.2], [-6.81, 2.48, 35.09], [-6.8, 0.61, 35.09], [-11.78, 4.62, 34.86], [-8.09, 1.54, 34.22], [-12.16, 6.12, 33.84], [-12.17, 3.12, 33.86], [-11.3, 1.56, 33.77], [-9.76, 3.09, 33.47], [-9.76, 0.0, 33.47], [-8.12, 4.61, 33.63], [-7.36, 0.07, 33.43], [-7.38, 3.01, 33.42], [-11.54, 4.62, 33.01], [-7.78, 1.52, 32.35], [-12.82, 3.67, 32.26], [-12.81, 5.52, 32.23], [-10.83, 1.55, 31.89], [-10.2, 4.62, 31.8], [-9.14, 1.45, 31.13], [-10.37, 3.07, 31.06], [-10.36, 0.07, 30.95], [-7.66, 4.62, 31.53], [-12.12, 0.66, 31.14], [-12.15, 2.48, 31.16], [-4.37, 5.49, 48.81], [-4.36, 3.75, 48.81], [-2.15, 4.64, 48.71], [-6.12, 3.2, 48.76], [-6.12, 6.05, 48.76], [-0.61, 1.55, 48.54], [-6.31, 1.55, 48.17], [-5.54, 4.62, 47.91], [-3.57, 2.48, 47.86], [-3.57, 0.62, 47.86], [-2.05, 1.55, 47.62], [-4.84, 1.55, 47.04], [-2.46, 3.04, 46.59], [-2.46, 0.07, 46.59], [-1.67, 4.62, 46.5], [-0.08, 6.14, 46.46], [-0.08, 3.1, 46.46], [-5.04, 4.62, 46.14], [-4.18, 0.06, 46.2], [-4.18, 3.05, 46.2], [-1.76, 1.55, 45.78], [-4.57, 1.55, 45.21], [-3.04, 0.62, 44.94], [-3.04, 2.49, 44.94], [-1.05, 4.62, 44.86], [-0.2, 1.55, 44.88], [-5.9, 1.56, 44.11], [-0.43, 6.12, 44.0], [-0.44, 3.12, 44.0], [-4.64, 4.6, 43.91], [-2.18, 3.67, 43.86], [-2.19, 5.58, 43.85], [-6.04, 2.5, 42.57], [-6.04, 0.6, 42.58], [-3.59, 1.53, 42.51], [-1.28, 3.12, 42.43], [-1.27, 6.12, 42.43], [-2.33, 4.62, 42.31], [-1.48, 1.56, 41.57], [-0.66, 4.62, 41.56], [-5.2, 5.56, 41.47], [-5.2, 3.67, 41.47], [-3.68, 4.61, 41.24], [-6.46, 4.62, 40.63], [-4.05, 6.12, 40.24], [-4.07, 3.12, 40.23], [-3.19, 1.55, 40.21], [-1.66, 3.09, 40.02], [-1.66, 0.02, 40.02], [-0.13, 4.62, 39.84], [-5.78, 3.12, 39.81], [-5.77, 6.12, 39.82], [-3.37, 4.63, 39.42], [-6.16, 4.63, 38.81], [-4.64, 3.68, 38.58], [-4.64, 5.57, 38.58], [-2.66, 1.55, 38.49], [-1.84, 4.61, 38.48], [-1.0, 1.56, 37.73], [-2.04, 3.05, 37.62], [-2.05, 0.05, 37.62], [-6.25, 1.53, 37.53], [-3.79, 0.6, 37.48], [-3.8, 2.51, 37.47], [-1.14, 2.5, 36.19], [-1.14, 0.6, 36.2], [-5.2, 4.6, 36.13], [-2.89, 0.05, 36.05], [-2.88, 3.05, 36.05], [-3.94, 1.54, 35.93], [-3.08, 4.62, 35.2], [-2.29, 1.54, 35.19], [-0.26, 5.57, 35.13], [-0.26, 3.67, 35.13], [-5.28, 1.55, 34.85], [-1.55, 4.62, 34.32], [-5.66, 3.04, 33.84], [-5.65, 0.06, 33.85], [-4.82, 4.62, 33.8], [-3.24, 6.13, 33.57], [-3.24, 3.1, 33.61], [-1.7, 1.55, 33.54], [-0.87, 3.12, 33.51], [-0.87, 6.11, 33.49], [-4.97, 1.55, 33.01], [-1.29, 4.61, 32.54], [-6.22, 0.62, 32.17], [-6.24, 2.47, 32.17], [-4.33, 4.63, 32.04], [-3.5, 1.56, 31.99], [-2.63, 4.61, 31.5], [-3.63, 6.08, 31.13], [-3.61, 3.18, 31.22], [-1.37, 1.43, 31.31], [-5.5, 3.67, 31.09], [-5.46, 5.65, 31.01]], "largest_force_eV_per_A": 0.031}, "notes_on_the_results": {"warnings": ["The slab of TaRuSb carries a field, by which its levels are put 0.26 eV lower at the interface than in its middle. The values are less sure for that.", "Alone, the slab of TaRuSb has states deep in its gap, as a face that isn't fully reconstructed does. Its bare levels, the dipole and the work may therefore be far from a real surface's, and so may the line-up where the crystals hardly bond.", "The slab of MgB₇ carries a field, by which its levels are put 0.12 eV lower at the interface than in its middle. The values are less sure for that.", "Alone, the slab of MgB₇ has states deep in its gap, as a face that isn't fully reconstructed does. Its bare levels, the dipole and the work may therefore be far from a real surface's, and so may the line-up where the crystals hardly bond.", "The joined cell has next to no gap in r²SCAN, so the offsets depend on how the states there are filled."]}, "run_times": ["structure search with the learned potential PET-MAD and D3 (291 atoms): 891 s on 16 vCPUs (AMD EPYC).", "r²SCAN+rVV10 potentials and edges of a bulk crystal in our DFT code, 2 runs (3 to 32 atoms): 5 to 11 s each on 16 vCPUs (AMD EPYC, Intel Xeon).", "HSE06 band edges of a bulk crystal in our DFT code, 2 runs (3 to 32 atoms): 8 to 22 s each on 16 vCPUs (AMD EPYC, Intel Xeon).", "r²SCAN+rVV10 relaxation of a slab in our DFT code, 3 runs (99 to 291 atoms): 384 to 2,821 s each on 16 vCPUs (AMD EPYC, Intel Xeon).", "r²SCAN+rVV10 single point of a slab in our DFT code, 3 runs (99 to 291 atoms): 71 to 581 s each on 16 vCPUs (AMD EPYC, Intel Xeon)."]}